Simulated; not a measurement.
{"subject": "Diffusion of Nb along the Σ5 (210)[001] symmetric tilt boundary of Ir (fcc)", "series": ["Solutes and the host's own atoms diffusing along the Σ5 (210)[001] symmetric tilt boundary of Ir (fcc), in which the moving element changes", "Diffusion of Nb along grain boundaries of Ir (fcc), in which the boundary changes", "Diffusion of Nb along the Σ5 (210)[001] symmetric tilt boundary of metals, in which the host changes"], "method": "Plane-wave PAW r²SCAN, at a cutoff of 570 eV, with no spin–orbit coupling, zero-point energy, tunnelling or entropy. The periodic cell has 150 sites and one defect, 8.6 Å from its images. Its size is fixed, as are the atoms at its second boundary, 13.3 Å away. The perfect crystal's cell has 108 sites, and meshes that are about as dense. A learned potential proposed the defect's forms and the hops between them, some of several atoms at once, within about 4.5 Å of the boundary. An optimiser of ours then relaxed on r²SCAN's forces the forms that might be lowest, and the forms and saddles of the lowest routes, aiming at 0.03 eV/Å, on 5 k-points and with a Gaussian smearing of 0.25 eV. Those runs had no spin. It passed by those of the host's hops that the potential, corrected by the case's DFT results, put about 0.3 eV or more under their route's top. Hops in which atoms pass from site to site in a ring round the cell were left out. Each relaxed hop was traced from end to end, in steps that move no atom by more than about 1 Å, so a short one may have no points but its ends and its top. No frequencies were calculated. Each energy is a single point on 25 k-points, with a search for lower electronic states, extrapolated from a smearing of 0.15 eV. There the program solves a few k-points and interpolates to the rest, and the search's trials take a coarser mesh. The other methods are such single points on r²SCAN's deciding structures, on 25 k-points, scaled to their own volume of Ir: PBEsol (330 eV, lengths × 0.9959) and RPBE (330 eV, lengths × 1.011). Lengths, charges and moments are r²SCAN's. A route is a chain of hops that carries Nb on without end, at least partly along the named direction, and its migration barrier is its highest point over that defect's lowest form. A guest and its vacancy or extra atom travel together, within about half the cell's width, so routes on which they part are left out. Each activation energy counts from the lowest state in its own cell, so where the boundary binds the mover it can have a higher one than the crystal and still carry more. An activation energy adds the cost of forming that defect from the lowest state of Nb in the same cell, with the host's atoms taken from or given to the perfect crystal.", "known_errors": "In random cases without a gap, a second search, twice as hard and on another potential, changed the easiest direction's value by 0.03 eV on average (2% of the mean value), and by over 0.1 eV in 4 of 32, and the other direction's by 0.02 eV on average (1% of the mean value), and by over 0.1 eV in 3 of 32. In tests, mostly of metals' grain boundaries, a new search in a cell of about twice the area changed the easiest direction's value by 0.15 eV on average (8% of the mean value), and by over 0.1 eV in 7 of 12, and the other direction's by 0.13 eV on average (6% of the mean value), and by over 0.1 eV in 3 of 11. One ordered boundary or interface at 0 K isn't a real one, which is more disordered and has many routes.", "lab_check": "This sort missed its lab check, of activation energies in metals. Differences between guests in one metal were off by 0.41 eV, or 148% of their measured size. Differences between metals' self-diffusion were off by 0.50 eV, or 54% of their measured size. Most guests' measurements are of the triple product, which includes segregation, and were compared with the route's top over the guest in the perfect crystal. The median of three of our higher-energy boundaries stood for a polycrystal. Each was taken in its easiest direction, though a real polycrystal needs the harder ones too.", "clean_boundary": {"method": "r²SCAN", "crystal": "fcc", "sigma": 5, "disorientation_deg": 36.87, "energy_J_m2": 1.634, "excess_volume_A": 0.4, "work_of_separation_J_m2": 5.07, "roomiest_hole_radius_A": 2.25, "roomiest_hole_radius_in_the_bulk_A": 1.92, "repeat_in_coincidence_cells": 1, "found_by": "A search of 5,099 trials on interatomic potentials, ranked by the learned PET-MAD, varied the grains' slide, the boundary's number of atoms and its repeat, at the crystal's composition. r²SCAN relaxed the lowest candidates, and this is the lowest of those that ended soundly, or the simplest that ties with it."}, "doubts": ["Some of these results are doubtful; see the notes after them."], "in_the_perfect_crystal": [{"defect": "Nb on a site", "searched": {"PET-MAD": {"starts": 5, "forms": 1}, "r²SCAN": {"forms": 1}}, "forms": [{"form": "A", "Nb": {"neighbours_A": {"Ir": [2.72, 2.72, 2.72, 2.72, 2.72, 2.72, 2.72, 2.72, 2.72, 2.72, 2.72, 2.72]}, "next_atom_beyond_those_A": 3.84, "Voronoi_volume_A3": 14.2, "from_the_nearest_Ir_site_A": 0.0, "Bader_charge_e": 1.64}, "over_the_lowest_form_eV": {"r²SCAN": 0.0}}], "lowest_form_over_the_lowest_state_of_Nb_here_eV": {"r²SCAN": 0.0, "PBEsol": 0.0, "RPBE": 0.0}}, {"defect": "Nb in place of Ir, with one Ir vacancy", "searched": {"PET-MAD": {"starts": 20, "forms": 5, "paths": 14}, "r²SCAN": {"forms": 3, "paths": 2, "further_tops_looked_at": 2}}, "forms": [{"form": "A", "Nb": {"neighbours_A": {"Ir": [2.7, 2.7, 2.7, 2.7, 2.72, 2.72, 2.73, 2.74, 2.74, 2.74, 2.74, 2.78]}, "next_atom_beyond_those_A": 3.81, "Voronoi_volume_A3": 14.3, "from_the_nearest_Ir_site_A": 0.05, "Bader_charge_e": 1.65}, "emptiest_Ir_site_before_it_was_emptied": {"neighbours_A": {"Ir": [2.72, 2.72, 2.72, 2.72, 2.72, 2.72, 2.72, 2.72, 2.72, 2.72, 2.72, 2.72]}, "next_atom_beyond_those_A": 3.84, "Voronoi_volume_A3": 14.2}, "nearest_atom_to_that_site_now_A": 2.66, "Nb_to_that_A": 5.39, "over_the_lowest_form_eV": {"r²SCAN": 0.0}}, {"form": "B", "Nb": {"neighbours_A": {"Ir": [2.67, 2.67, 2.67, 2.67, 2.71, 2.71, 2.77, 2.77, 2.77, 2.77, 2.79]}, "next_atom_beyond_those_A": 3.73, "Voronoi_volume_A3": 15.5, "from_the_nearest_Ir_site_A": 0.1, "Bader_charge_e": 1.64}, "emptiest_Ir_site_before_it_was_emptied": {"neighbours_A": {"Ir": [2.72, 2.72, 2.72, 2.72, 2.72, 2.72, 2.72, 2.72, 2.72, 2.72, 2.72, 2.72]}, "next_atom_beyond_those_A": 3.84, "Voronoi_volume_A3": 14.2}, "nearest_atom_to_that_site_now_A": 2.62, "Nb_to_that_A": 2.62, "over_the_lowest_form_eV": {"r²SCAN": 0.23}}, {"form": "C", "Nb": {"neighbours_A": {"Ir": [2.72, 2.72, 2.72, 2.72, 2.72, 2.72, 2.72, 2.72, 2.72, 2.72, 2.74, 2.74]}, "next_atom_beyond_those_A": 3.84, "Voronoi_volume_A3": 14.3, "from_the_nearest_Ir_site_A": 0.0, "Bader_charge_e": 1.63}, "emptiest_Ir_site_before_it_was_emptied": {"neighbours_A": {"Ir": [2.72, 2.72, 2.72, 2.72, 2.72, 2.72, 2.72, 2.72, 2.72, 2.72, 2.72, 2.72]}, "next_atom_beyond_those_A": 3.84, "Voronoi_volume_A3": 14.2}, "nearest_atom_to_that_site_now_A": 2.67, "Nb_to_that_A": 4.71, "over_the_lowest_form_eV": {"r²SCAN": 0.23}}], "lowest_form_over_the_lowest_state_of_Nb_here_eV": {"r²SCAN": 1.54, "PBEsol": 1.79, "RPBE": 1.47}, "main_hops": [{"hop": 1, "between_forms": ["B", "B"], "atoms_that_move_A": [["Nb", 2.51]], "Nb_at_the_top": {"neighbours_A": {"Ir": [2.48, 2.48, 2.49, 2.49, 2.96, 2.96, 2.96, 2.96]}, "next_atom_beyond_those_A": 3.57, "Voronoi_volume_A3": 17.9, "Bader_charge_e": 1.65}, "top_over_its_two_ends_eV": {"r²SCAN": [2.2, 2.2]}, "top_over_the_lowest_form_eV": {"r²SCAN": 2.43}}, {"hop": 2, "between_forms": ["B", "C"], "atoms_that_move_A": [["Ir", 2.65]], "Ir_at_the_top": {"neighbours_A": {"Ir": [2.48, 2.49, 2.49, 2.51, 2.86, 2.91, 2.92, 2.97]}, "next_atom_beyond_those_A": 3.52, "Voronoi_volume_A3": 17.8, "Bader_charge_e": 0.06}, "top_over_its_two_ends_eV": {"r²SCAN": [2.59, 2.58]}, "top_over_the_lowest_form_eV": {"r²SCAN": 2.81}}], "lowest_route_in_any_direction": {"hops_in_a_repeat": 7, "repeat_A": 2.72, "highest_hop": 2, "migration_barrier_eV": {"r²SCAN": 2.81, "PBEsol": 2.93, "RPBE": 2.63}}}, {"defect": "Nb as an interstitial, or on a site beside an interstitial Ir atom", "not_calculated": "The learned potential put this defect's forms, and any routes that it found, over 1 eV above another's."}], "at_the_boundary": [{"defect": "Nb on a site", "searched": {"PET-MAD": {"starts": 26, "forms": 10}, "r²SCAN": {"forms": 7}}, "forms": [{"form": "A", "Nb": {"height_A": 0.03, "neighbours_A": {"Ir": [2.8, 2.8, 2.8, 2.81, 2.83, 2.84, 2.87, 2.88, 2.88, 2.89, 2.89, 2.89]}, "next_atom_beyond_those_A": 3.82, "Voronoi_volume_A3": 17.0, "from_the_nearest_Ir_site_A": 0.01, "Bader_charge_e": 1.62}, "over_the_lowest_form_eV": {"r²SCAN": 0.0}}, {"form": "B", "Nb": {"height_A": 2.7, "neighbours_A": {"Ir": [2.62, 2.62, 2.7, 2.7, 2.73, 2.74, 2.77, 2.77, 2.78, 2.78, 2.82, 2.88]}, "next_atom_beyond_those_A": 3.71, "Voronoi_volume_A3": 14.5, "from_the_nearest_Ir_site_A": 0.11, "Bader_charge_e": 1.64}, "over_the_lowest_form_eV": {"r²SCAN": 0.02}}, {"form": "C", "Nb": {"height_A": 1.69, "neighbours_A": {"Ir": [2.65, 2.69, 2.69, 2.75, 2.75, 2.77, 2.77, 2.78, 2.86, 2.86, 2.86]}, "next_atom_beyond_those_A": 3.54, "Voronoi_volume_A3": 16.0, "from_the_nearest_Ir_site_A": 0.15, "Bader_charge_e": 1.64}, "over_the_lowest_form_eV": {"r²SCAN": 0.08}}], "lowest_form_over_the_lowest_state_of_Nb_here_eV": {"r²SCAN": 0.0, "PBEsol": 0.0, "RPBE": 0.0}}, {"defect": "Nb in place of Ir, with one Ir vacancy", "searched": {"PET-MAD": {"starts": 224, "forms": 214, "paths": 761}, "r²SCAN": {"forms": 26, "paths": 17, "further_tops_looked_at": 21}}, "forms": [{"form": "A", "Nb": {"height_A": 0.7, "neighbours_A": {"Ir": [2.72, 2.76, 2.76, 2.79, 2.79, 2.8, 2.81, 2.81, 2.94]}, "next_atom_beyond_those_A": 3.6, "Voronoi_volume_A3": 19.2, "from_the_nearest_Ir_site_A": 0.48, "Bader_charge_e": 1.65}, "emptiest_Ir_site_before_it_was_emptied": {"height_A": 1.23, "neighbours_A": {"Ir": [2.41, 2.62, 2.62, 2.63, 2.64, 2.69, 2.69, 2.81, 2.87, 2.87]}, "next_atom_beyond_those_A": 3.68, "Voronoi_volume_A3": 15.0}, "nearest_atom_to_that_site_now_A": 1.93, "Nb_to_that_A": 1.93, "over_the_lowest_form_eV": {"r²SCAN": 0.0}}, {"form": "B", "Nb": {"height_A": 1.51, "neighbours_A": {"Ir": [2.63, 2.69, 2.71, 2.74, 2.76, 2.78, 2.8, 2.92, 3.04, 3.04, 3.29]}, "next_atom_beyond_those_A": 3.48, "Voronoi_volume_A3": 17.5, "from_the_nearest_Ir_site_A": 0.37, "Bader_charge_e": 1.65}, "emptiest_Ir_site_before_it_was_emptied": {"height_A": 1.17, "neighbours_A": {"Ir": [2.41, 2.62, 2.62, 2.62, 2.64, 2.69, 2.69, 2.83, 2.85, 2.85]}, "next_atom_beyond_those_A": 3.68, "Voronoi_volume_A3": 14.9}, "nearest_atom_to_that_site_now_A": 2.19, "Nb_to_that_A": 2.46, "over_the_lowest_form_eV": {"r²SCAN": 0.16}}, {"form": "C", "Nb": {"height_A": 1.13, "neighbours_A": {"Ir": [2.4, 2.62, 2.62, 2.63, 2.67, 2.7, 2.72, 2.79, 2.92, 2.93]}, "next_atom_beyond_those_A": 3.71, "Voronoi_volume_A3": 15.2, "from_the_nearest_Ir_site_A": 0.1, "Bader_charge_e": 1.6}, "emptiest_Ir_site_before_it_was_emptied": {"height_A": 1.17, "neighbours_A": {"Ir": [2.41, 2.62, 2.62, 2.62, 2.64, 2.69, 2.69, 2.83, 2.85, 2.85]}, "next_atom_beyond_those_A": 3.68, "Voronoi_volume_A3": 14.9}, "nearest_atom_to_that_site_now_A": 2.22, "Nb_to_that_A": 4.63, "over_the_lowest_form_eV": {"r²SCAN": 0.86}}, {"form": "D", "Nb": {"height_A": 1.14, "neighbours_A": {"Ir": [2.42, 2.64, 2.65, 2.65, 2.66, 2.67, 2.75, 2.75, 2.91, 2.95, 3.15]}, "next_atom_beyond_those_A": 3.74, "Voronoi_volume_A3": 15.1, "from_the_nearest_Ir_site_A": 0.18, "Bader_charge_e": 1.63}, "emptiest_Ir_site_before_it_was_emptied": {"height_A": 1.17, "neighbours_A": {"Ir": [2.41, 2.62, 2.62, 2.62, 2.64, 2.69, 2.69, 2.83, 2.85, 2.85]}, "next_atom_beyond_those_A": 3.68, "Voronoi_volume_A3": 14.9}, "nearest_atom_to_that_site_now_A": 2.03, "Nb_to_that_A": 4.48, "host_atoms_well_off_their_sites": 1, "over_the_lowest_form_eV": {"r²SCAN": 1.28}}], "lowest_form_over_the_lowest_state_of_Nb_here_eV": {"r²SCAN": 1.06, "PBEsol": 1.19, "RPBE": 1.03}, "main_hops": [{"hop": 1, "between_forms": ["one that isn't listed", "C"], "atoms_that_move_A": [["Ir", 2.04]], "Ir_at_the_top": {"height_A": 0.1, "neighbours_A": {"Ir": [2.56, 2.68, 2.68]}, "next_atom_beyond_those_A": 2.99, "Voronoi_volume_A3": 19.4, "Bader_charge_e": 0.05}, "top_over_the_lowest_form_eV": {"r²SCAN": 1.9}}, {"hop": 2, "between_forms": ["B", "C"], "atoms_that_move_A": [["Ir", 2.59], ["Nb", 2.41]], "Nb_at_the_top": {"height_A": 1.14, "neighbours_A": {"Ir": [2.48, 2.55, 2.59, 2.59, 2.68, 2.83, 2.88]}, "next_atom_beyond_those_A": 3.23, "Voronoi_volume_A3": 16.7, "Bader_charge_e": 1.62}, "top_over_its_two_ends_eV": {"r²SCAN": [1.75, 1.06]}, "top_over_the_lowest_form_eV": {"r²SCAN": 1.91}}, {"hop": 3, "between_forms": ["D", "A"], "atoms_that_move_A": [["Ir", 2.82], ["Ir", 2.04], ["Nb", 1.85]], "Nb_at_the_top": {"height_A": 1.16, "neighbours_A": {"Ir": [2.42, 2.63, 2.65, 2.65, 2.66, 2.67, 2.73, 2.8, 2.93, 2.93]}, "next_atom_beyond_those_A": 3.74, "Voronoi_volume_A3": 15.3, "Bader_charge_e": 1.61}, "top_over_its_two_ends_eV": {"r²SCAN": [0.75, 2.03]}, "top_over_the_lowest_form_eV": {"r²SCAN": 2.03}}], "lowest_route_along_[001]": {"hops_in_a_repeat": 12, "repeat_A": {"[001]": 3.85, "[1-20]": 0.0}, "highest_hop": 2, "migration_barrier_eV": {"r²SCAN": 1.91, "PBEsol": 2.02, "RPBE": 1.74}}, "lowest_route_along_[1-20]": {"hops_in_a_repeat": 14, "repeat_A": {"[001]": 1.92, "[1-20]": 4.3}, "highest_hop": 3, "migration_barrier_eV": {"r²SCAN": 2.03, "PBEsol": 2.14, "RPBE": 1.83}}}, {"defect": "Nb as an interstitial, or on a site beside an interstitial Ir atom", "searched": {"PET-MAD": {"starts": 148, "forms": 43, "paths": 944}, "r²SCAN": {"forms": 11, "paths": 7, "further_tops_looked_at": 9}}, "forms": [{"form": "A", "Nb": {"height_A": 2.65, "neighbours_A": {"Ir": [2.7, 2.7, 2.74, 2.79, 2.79, 2.79, 2.79, 2.8, 2.8, 2.81, 2.87, 2.89, 3.01]}, "next_atom_beyond_those_A": 3.7, "Voronoi_volume_A3": 15.1, "from_the_nearest_Ir_site_A": 0.17, "Bader_charge_e": 1.65}, "Ir_atom_farthest_off_a_site": {"height_A": 0.16, "neighbours_A": {"Ir": [2.39, 2.46, 2.54, 2.54, 2.56, 2.57, 2.63, 2.76, 2.76], "Nb": [2.89]}, "next_atom_beyond_those_A": 3.41, "Voronoi_volume_A3": 13.3, "from_the_nearest_Ir_site_A": 2.04}, "Nb_to_that_A": 2.89, "host_atoms_well_off_their_sites": 1, "over_the_lowest_form_eV": {"r²SCAN": 0.0}}, {"form": "B", "Nb": {"height_A": 2.59, "neighbours_A": {"Ir": [2.7, 2.7, 2.74, 2.78, 2.78, 2.79, 2.79, 2.8, 2.8, 2.81, 2.87, 2.9, 3.0]}, "next_atom_beyond_those_A": 3.69, "Voronoi_volume_A3": 15.1, "from_the_nearest_Ir_site_A": 0.17, "Bader_charge_e": 1.65}, "Ir_atom_farthest_off_a_site": {"height_A": 0.1, "neighbours_A": {"Ir": [2.39, 2.46, 2.55, 2.55, 2.56, 2.56, 2.63, 2.75, 2.75], "Nb": [2.9]}, "next_atom_beyond_those_A": 3.39, "Voronoi_volume_A3": 13.2, "from_the_nearest_Ir_site_A": 2.03}, "Nb_to_that_A": 2.9, "host_atoms_well_off_their_sites": 1, "over_the_lowest_form_eV": {"r²SCAN": 0.06}}, {"form": "C", "Nb": {"height_A": 0.02, "neighbours_A": {"Ir": [2.78, 2.79, 2.79, 2.8, 2.84, 2.85, 2.87, 2.92, 2.94, 2.97, 2.98, 3.0, 3.01]}, "next_atom_beyond_those_A": 3.74, "Voronoi_volume_A3": 17.1, "from_the_nearest_Ir_site_A": 0.08, "Bader_charge_e": 1.61}, "Ir_atom_farthest_off_a_site": {"height_A": 0.11, "neighbours_A": {"Ir": [2.39, 2.43, 2.51, 2.52, 2.54, 2.56, 2.6, 2.77], "Nb": [2.79]}, "next_atom_beyond_those_A": 3.04, "Voronoi_volume_A3": 13.2, "from_the_nearest_Ir_site_A": 2.1}, "Nb_to_that_A": 2.79, "host_atoms_well_off_their_sites": 1, "over_the_lowest_form_eV": {"r²SCAN": 0.28}}, {"form": "D", "Nb": {"height_A": 1.18, "neighbours_A": {"Ir": [2.48, 2.54, 2.55, 2.57, 2.68, 2.73, 2.8, 2.82, 2.83, 3.07, 3.21]}, "next_atom_beyond_those_A": 3.53, "Voronoi_volume_A3": 15.1, "from_the_nearest_Ir_site_A": 0.3, "Bader_charge_e": 1.62}, "Ir_atom_farthest_off_a_site": {"height_A": 0.12, "neighbours_A": {"Ir": [2.39, 2.42, 2.52, 2.57, 2.6, 2.62, 2.78, 2.82, 2.99], "Nb": [2.54]}, "next_atom_beyond_those_A": 3.38, "Voronoi_volume_A3": 13.3, "from_the_nearest_Ir_site_A": 2.07}, "Nb_to_that_A": 2.54, "host_atoms_well_off_their_sites": 1, "over_the_lowest_form_eV": {"r²SCAN": 0.68}}, {"form": "E", "Nb": {"height_A": 0.26, "neighbours_A": {"Ir": [2.37, 2.51, 2.53, 2.53, 2.55, 2.61, 2.61, 2.84, 2.87, 2.87]}, "next_atom_beyond_those_A": 3.42, "Voronoi_volume_A3": 13.4, "from_the_nearest_Ir_site_A": 2.03, "Bader_charge_e": 1.51}, "over_the_lowest_form_eV": {"r²SCAN": 1.53}}], "lowest_form_over_the_lowest_state_of_Nb_here_eV": {"r²SCAN": 1.67, "PBEsol": 1.74, "RPBE": 1.49}, "main_hops": [{"hop": 1, "between_forms": ["D", "one that isn't listed"], "atoms_that_move_A": [["Ir", 1.84], ["Ir", 1.13]], "Ir_at_the_top": {"height_A": 0.0, "neighbours_A": {"Ir": [2.35, 2.39, 2.53, 2.54, 2.7, 2.72, 2.78, 2.9, 2.99], "Nb": [2.76]}, "next_atom_beyond_those_A": 3.32, "Voronoi_volume_A3": 13.9, "Bader_charge_e": -0.19}, "top_over_the_lowest_form_eV": {"r²SCAN": 1.91}}, {"hop": 2, "between_forms": ["D", "E"], "atoms_that_move_A": [["Ir", 1.99], ["Nb", 1.94]], "Nb_at_the_top": {"height_A": 0.53, "neighbours_A": {"Ir": [2.41, 2.54, 2.55, 2.55, 2.64, 2.68, 2.7, 2.84, 2.97]}, "next_atom_beyond_those_A": 3.16, "Voronoi_volume_A3": 14.6, "Bader_charge_e": 1.58}, "top_over_its_two_ends_eV": {"r²SCAN": [1.29, 0.44]}, "top_over_the_lowest_form_eV": {"r²SCAN": 1.97}}, {"hop": 3, "between_forms": ["E", "C"], "atoms_that_move_A": [["Ir", 2.6], ["Nb", 2.32]], "Nb_at_the_top": {"height_A": 0.03, "neighbours_A": {"Ir": [2.38, 2.46, 2.46, 2.59, 2.59, 2.83, 2.84, 2.86, 2.86]}, "next_atom_beyond_those_A": 3.37, "Voronoi_volume_A3": 15.1, "Bader_charge_e": 1.56}, "top_over_its_two_ends_eV": {"r²SCAN": [0.81, 2.06]}, "top_over_the_lowest_form_eV": {"r²SCAN": 2.34}}], "lowest_route_along_[001]": {"hops_in_a_repeat": 4, "repeat_A": {"[001]": 3.85, "[1-20]": 0.0}, "highest_hop": 2, "migration_barrier_eV": {"r²SCAN": 1.97, "PBEsol": 2.01, "RPBE": 1.84}}, "lowest_route_along_[1-20]": {"hops_in_a_repeat": 4, "repeat_A": {"[001]": 1.92, "[1-20]": 4.3}, "highest_hop": 3, "migration_barrier_eV": {"r²SCAN": 2.34, "PBEsol": 2.4, "RPBE": 2.15}}}], "result": {"in the perfect crystal": {"carried_in_r²SCAN_by": "Nb in place of Ir, with one Ir vacancy", "activation_energy_eV": {"r²SCAN": 4.36, "PBEsol": 4.72, "RPBE": 4.1}}, "along [001]": {"carried_in_r²SCAN_by": "Nb in place of Ir, with one Ir vacancy", "activation_energy_eV": {"r²SCAN": 2.98, "PBEsol": 3.21, "RPBE": 2.77}}, "along [1-20]": {"carried_in_r²SCAN_by": "Nb in place of Ir, with one Ir vacancy", "activation_energy_eV": {"r²SCAN": 3.09, "PBEsol": 3.33, "RPBE": 2.86}}, "segregation_energy_eV_negative_if_bound": {"r²SCAN": -0.2, "PBEsol": -0.27, "RPBE": -0.19}, "easiest_top_over_the_lowest_state_in_the_perfect_crystal_eV": {"r²SCAN": 2.78, "PBEsol": 2.94, "RPBE": 2.59}, "easiest_direction_less_the_perfect_crystal_eV": {"r²SCAN": -1.38, "PBEsol": -1.51, "RPBE": -1.33}, "agreement": "The methods agree on the sign. In r²SCAN, PBEsol and RPBE the activation energy is lower along the boundary. They span 0.18 eV, or 12% of the largest.", "with_the_segregation_energy_counted": {"about": "That difference plus the segregation energy is the change in the activation energy of the flux of Nb, while it's dilute and in equilibrium with the perfect crystal. A strongly bound one soon fills its sites, and then gains less.", "easiest_direction_less_the_perfect_crystal_eV": {"r²SCAN": -1.58, "PBEsol": -1.78, "RPBE": -1.51}, "agreement": "The methods agree on the sign. In r²SCAN, PBEsol and RPBE that flux has a lower activation energy along the boundary. They span 0.27 eV, or 15% of the largest."}, "log10_rates": {"about": "The common logarithm of (kT/h) exp(−E/kT), per second, with that activation energy as E. The prefactor is assumed, and entropies and correlation are left out, so it may be off by a few powers of ten.", "at_100_C": {"easiest direction": {"r²SCAN": -27.4, "PBEsol": -30.5, "RPBE": -24.5, "spread": 6.0}, "perfect crystal": {"r²SCAN": -46.0, "PBEsol": -50.9, "RPBE": -42.5, "spread": 8.4}}, "at_400_C": {"easiest direction": {"r²SCAN": -9.2, "PBEsol": -10.9, "RPBE": -7.6, "spread": 3.3}, "perfect crystal": {"r²SCAN": -19.5, "PBEsol": -22.2, "RPBE": -17.5, "spread": 4.7}}}}, "structures": {"of": "Nb in place of Ir, with one Ir vacancy, at the boundary, relaxed in r²SCAN", "cell_A": [[9.6125, 4.2988, 0.0], [0.0, 8.5976, 0.0], [0.0, 0.0, 26.6006]], "boundary_at_z_A": 13.3, "symbols": "Ir Ir Ir Ir Ir Ir Ir Ir Ir Ir Ir Ir Ir Ir Ir Ir Ir Ir Ir Ir Ir Ir Ir Ir Ir Ir Ir Ir Ir Ir Ir Ir Ir Ir Ir Ir Ir Ir Ir Ir Ir Ir Ir Ir Ir Ir Ir Ir Ir Ir Ir Ir Ir Ir Ir Ir Ir Ir Ir Ir Ir Ir Ir Ir Ir Ir Ir Ir Ir Ir Ir Ir Ir Ir Ir Ir Ir Ir Ir Ir Ir Ir Ir Ir Ir Ir Ir Ir Ir Ir Ir Ir Ir Ir Ir Ir Ir Ir Ir Ir Ir Ir Ir Ir Ir Ir Ir Ir Ir Ir Ir Ir Ir Ir Ir Ir Ir Ir Ir Ir Ir Ir Ir Ir Ir Ir Ir Ir Ir Ir Ir Ir Ir Ir Ir Ir Ir Ir Ir Ir Ir Ir Ir Ir Ir Ir Ir Ir Nb", "lowest_form_A": [[3.84, 0.48, 1.17], [3.84, 3.02, 1.84], [3.84, 3.0, 24.7], [3.84, 0.45, 25.37], [1.92, 2.21, 26.58], [5.77, 4.78, 1.17], [5.77, 7.32, 1.84], [5.77, 7.3, 24.7], [5.77, 4.75, 25.37], [3.84, 6.51, 26.58], [7.69, 9.08, 1.17], [7.69, 11.62, 1.84], [7.69, 11.59, 24.7], [7.69, 9.05, 25.37], [5.77, 10.81, 26.58], [9.61, 4.78, 1.17], [9.61, 7.32, 1.84], [9.61, 7.3, 24.7], [9.61, 4.75, 25.37], [7.69, 6.51, 26.58], [11.54, 9.08, 1.17], [11.54, 11.62, 1.84], [11.54, 11.59, 24.7], [11.54, 9.05, 25.37], [9.61, 10.81, 26.58], [1.92, 1.3, 2.76], [1.92, 3.86, 3.65], [3.84, 2.16, 4.47], [1.92, 0.44, 5.34], [1.92, 3.02, 6.26], [3.84, 1.31, 7.03], [3.84, 3.89, 7.96], [1.92, 2.19, 8.85], [3.83, 0.48, 9.62], [3.79, 3.04, 10.59], [1.92, 1.33, 11.42], [3.92, 2.07, 13.29], [1.92, 1.27, 15.12], [3.78, 3.01, 15.91], [3.84, 0.45, 16.92], [1.92, 2.16, 17.69], [3.84, 3.86, 18.58], [3.84, 1.29, 19.51], [1.92, 3.0, 20.28], [1.92, 0.41, 21.2], [3.84, 2.13, 22.07], [1.92, 3.83, 22.88], [1.92, 1.27, 23.78], [3.84, 5.6, 2.76], [3.84, 8.16, 3.65], [5.77, 6.46, 4.47], [3.85, 4.74, 5.35], [3.85, 7.32, 6.25], [5.78, 5.62, 7.04], [5.76, 8.19, 7.93], [3.84, 6.46, 8.82], [5.77, 4.76, 9.61], [5.77, 7.32, 10.5], [3.86, 5.6, 11.42], [3.87, 8.16, 12.07], [5.79, 6.4, 13.28], [3.88, 8.14, 14.47], [3.85, 5.59, 15.07], [5.78, 7.32, 16.05], [5.75, 4.73, 16.92], [3.84, 6.43, 17.72], [5.77, 8.17, 18.61], [5.77, 5.58, 19.5], [3.85, 7.29, 20.29], [3.85, 4.71, 21.19], [5.77, 6.43, 22.08], [3.84, 8.13, 22.88], [3.84, 5.57, 23.77], [5.77, 9.9, 2.76], [5.77, 12.46, 3.65], [7.69, 10.76, 4.47], [5.76, 9.03, 5.34], [5.76, 11.62, 6.24], [7.68, 9.91, 7.04], [7.69, 12.49, 7.93], [5.75, 10.77, 8.8], [7.69, 9.06, 9.61], [7.69, 11.62, 10.5], [5.77, 9.91, 11.39], [5.76, 12.45, 12.06], [7.66, 10.7, 13.28], [5.77, 12.42, 14.46], [5.78, 9.89, 15.15], [7.68, 11.62, 16.05], [7.7, 9.03, 16.92], [5.77, 10.74, 17.76], [7.69, 12.47, 18.61], [7.69, 9.88, 19.5], [5.76, 11.59, 20.3], [5.77, 9.01, 21.2], [7.69, 10.73, 22.08], [5.77, 12.43, 22.89], [5.77, 9.87, 23.78], [7.69, 5.6, 2.76], [7.69, 8.16, 3.65], [9.61, 6.46, 4.47], [7.69, 4.74, 5.34], [7.7, 7.32, 6.24], [9.62, 5.61, 7.03], [9.62, 8.19, 7.96], [7.7, 6.47, 8.8], [9.62, 4.78, 9.62], [9.66, 7.34, 10.59], [7.69, 5.61, 11.4], [7.7, 8.15, 12.06], [9.54, 6.37, 13.29], [7.69, 8.12, 14.46], [7.68, 5.59, 15.15], [9.68, 7.31, 15.91], [9.62, 4.75, 16.92], [7.68, 6.44, 17.76], [9.62, 8.16, 18.58], [9.62, 5.59, 19.51], [7.7, 7.29, 20.3], [7.69, 4.71, 21.2], [9.61, 6.43, 22.07], [7.69, 8.13, 22.89], [7.69, 5.58, 23.78], [9.61, 9.9, 2.76], [9.61, 12.46, 3.65], [11.54, 10.75, 4.49], [9.61, 9.03, 5.35], [9.61, 11.61, 6.25], [11.54, 9.9, 7.06], [11.54, 12.49, 7.94], [9.62, 10.76, 8.82], [11.54, 9.06, 9.7], [11.53, 11.61, 10.55], [9.6, 9.9, 11.42], [9.59, 12.46, 12.07], [11.54, 10.76, 13.25], [9.58, 12.43, 14.47], [9.61, 9.88, 15.08], [11.54, 11.57, 16.01], [11.54, 9.02, 16.8], [9.62, 10.73, 17.72], [11.54, 12.46, 18.6], [11.54, 9.88, 19.49], [9.61, 11.59, 20.29], [9.61, 9.01, 21.19], [11.54, 10.72, 22.06], [9.61, 12.43, 22.88], [9.61, 9.87, 23.78], [1.92, 3.84, 14.0]], "top_of_the_easiest_route_A": [[3.84, 0.48, 1.17], [3.84, 3.02, 1.84], [3.84, 3.0, 24.7], [3.84, 0.45, 25.37], [1.92, 2.21, 26.58], [5.77, 4.78, 1.17], [5.77, 7.32, 1.84], [5.77, 7.3, 24.7], [5.77, 4.75, 25.37], [3.84, 6.51, 26.58], [7.69, 9.08, 1.17], [7.69, 11.62, 1.84], [7.69, 11.59, 24.7], [7.69, 9.05, 25.37], [5.77, 10.81, 26.58], [9.61, 4.78, 1.17], [9.61, 7.32, 1.84], [9.61, 7.3, 24.7], [9.61, 4.75, 25.37], [7.69, 6.51, 26.58], [11.54, 9.08, 1.17], [11.54, 11.62, 1.84], [11.54, 11.59, 24.7], [11.54, 9.05, 25.37], [9.61, 10.81, 26.58], [1.93, 1.3, 2.76], [1.93, 3.86, 3.66], [3.86, 2.16, 4.47], [1.94, 0.44, 5.35], [1.95, 3.03, 6.25], [3.87, 1.32, 7.04], [3.86, 3.91, 7.92], [1.96, 2.19, 8.83], [3.86, 0.48, 9.65], [3.87, 3.05, 10.52], [1.96, 1.33, 11.58], [1.98, 3.88, 12.27], [4.09, 2.28, 13.08], [1.89, 2.33, 14.41], [3.79, 3.01, 16.03], [3.81, 0.4, 16.95], [1.88, 2.13, 17.7], [3.82, 3.85, 18.6], [3.82, 1.28, 19.52], [1.9, 2.99, 20.29], [1.9, 0.41, 21.2], [3.83, 2.13, 22.08], [1.91, 3.83, 22.88], [1.92, 1.27, 23.79], [3.85, 5.6, 2.76], [3.86, 8.16, 3.66], [5.78, 6.46, 4.46], [3.86, 4.74, 5.33], [3.87, 7.33, 6.25], [5.79, 5.62, 7.02], [5.78, 8.2, 7.93], [3.87, 6.48, 8.83], [5.78, 4.78, 9.58], [5.82, 7.33, 10.5], [3.86, 5.62, 11.48], [3.93, 8.11, 12.15], [5.78, 6.38, 13.26], [3.82, 5.59, 15.13], [5.67, 7.3, 15.95], [5.74, 4.72, 16.93], [3.82, 6.42, 17.71], [5.74, 8.16, 18.62], [5.75, 5.58, 19.51], [3.82, 7.28, 20.29], [3.83, 4.7, 21.2], [5.76, 6.43, 22.08], [3.83, 8.12, 22.89], [3.84, 5.57, 23.78], [5.77, 9.9, 2.76], [5.78, 12.46, 3.65], [7.7, 10.76, 4.46], [5.78, 9.04, 5.34], [5.79, 11.63, 6.24], [7.71, 9.92, 7.02], [7.73, 12.5, 7.92], [5.79, 10.78, 8.8], [7.74, 9.08, 9.59], [7.74, 11.64, 10.47], [5.84, 9.91, 11.37], [5.87, 12.49, 12.04], [7.71, 10.72, 13.28], [5.74, 12.45, 14.48], [5.71, 9.87, 15.11], [7.67, 11.61, 16.05], [7.63, 9.02, 16.92], [5.73, 10.72, 17.74], [7.67, 12.46, 18.63], [7.66, 9.87, 19.51], [5.76, 11.58, 20.29], [5.75, 9.0, 21.21], [7.68, 10.73, 22.08], [5.76, 12.43, 22.89], [5.76, 9.87, 23.78], [7.7, 5.6, 2.75], [7.7, 8.17, 3.65], [9.62, 6.46, 4.46], [7.7, 4.74, 5.34], [7.71, 7.33, 6.24], [9.63, 5.62, 7.03], [9.65, 8.21, 7.93], [7.74, 6.48, 8.78], [9.66, 4.79, 9.62], [9.68, 7.36, 10.54], [7.72, 5.62, 11.33], [7.72, 8.19, 12.06], [9.3, 6.43, 13.24], [7.62, 8.12, 14.48], [7.67, 5.58, 15.15], [9.59, 7.31, 16.02], [9.59, 4.72, 16.94], [7.66, 6.44, 17.75], [9.58, 8.15, 18.6], [9.58, 5.58, 19.5], [7.67, 7.29, 20.3], [7.68, 4.7, 21.21], [9.6, 6.43, 22.08], [7.68, 8.13, 22.89], [7.68, 5.57, 23.79], [9.62, 9.9, 2.76], [9.62, 12.46, 3.66], [11.55, 10.76, 4.47], [9.63, 9.04, 5.34], [9.64, 11.62, 6.25], [11.56, 9.91, 7.04], [11.56, 12.5, 7.95], [9.66, 10.77, 8.82], [11.57, 9.07, 9.67], [11.56, 11.64, 10.56], [9.66, 9.92, 11.47], [9.62, 12.49, 12.09], [11.52, 10.71, 13.36], [9.62, 12.42, 14.51], [9.57, 9.88, 15.16], [11.51, 11.52, 16.07], [11.5, 8.98, 16.87], [9.56, 10.71, 17.76], [11.51, 12.46, 18.61], [11.51, 9.86, 19.49], [9.59, 11.58, 20.3], [9.59, 9.0, 21.2], [11.52, 10.72, 22.05], [9.6, 12.43, 22.89], [9.61, 9.87, 23.78], [3.21, 0.15, 14.44]]}, "notes_on_the_results": {"doubts": ["For Nb in place of Ir, with one Ir vacancy, at the boundary: its highest hop along [1-20] moves 3 atoms at once, by 6.7 Å in all, in a cell only 8.6 Å wide, so its barrier may depend on that width.", "For Nb as an interstitial, or on a site beside an interstitial Ir atom, at the boundary: at its highest point along [001] the two sides have sheared by 0.4 Å, which one defect couldn't do to a wide boundary, so that barrier may depend on the cell's width."]}, "run_times": ["search for forms and paths on the learned potential PET-MAD, 26 runs (107 to 151 atoms): 2 to 2,290 s each on 8 vCPUs (AMD EPYC, Intel Xeon).", "search for forms and paths on the learned potential PET-MAD, 2 runs (149 to 151 atoms): 2,834 to 6,211 s each on 16 vCPUs (AMD EPYC).", "force constants on the learned potential PET-MAD, from which DFT's optimiser starts, 26 runs (149 to 151 atoms): 53 to 340 s each on 8 vCPUs (AMD EPYC, Intel Xeon).", "r²SCAN relaxations of forms, paths and saddles in the DFT code, 31 runs (149 to 151 atoms): 26 to 250 s each on one H100.", "r²SCAN single point, with a search for lower electronic states, in the DFT code, 24 runs (107 to 151 atoms): 43 to 90 s each on one H100.", "PBEsol stresses of the perfect crystal, for its lattice, in the DFT code (1 atoms): 5 s on 16 vCPUs (AMD EPYC).", "PBEsol single point, with a search for lower electronic states, in the DFT code, 11 runs (149 to 151 atoms): 23 to 30 s each on one H100.", "RPBE stresses of the perfect crystal, for its lattice, in the DFT code (1 atoms): 5 s on 16 vCPUs (AMD EPYC).", "RPBE single point, with a search for lower electronic states, in the DFT code, 11 runs (149 to 151 atoms): 25 to 38 s each on one H100.", "r²SCAN single point, with a search for lower electronic states, in the DFT code, 2 runs (108 to 150 atoms): 49 to 64 s each on one H200.", "PBEsol single point, with a search for lower electronic states, in the DFT code (150 atoms): 23 s on one H200.", "RPBE single point, with a search for lower electronic states, in the DFT code (150 atoms): 28 s on one H200.", "r²SCAN relaxations of forms, paths and saddles in the DFT code, 6 runs (107 to 108 atoms): 381 to 1,267 s each on 8 vCPUs (AMD EPYC 9755).", "PBEsol single point, with a search for lower electronic states, in the DFT code, 4 runs (107 to 108 atoms): 193 to 232 s each on 8 vCPUs (AMD EPYC, AMD EPYC 9755).", "RPBE single point, with a search for lower electronic states, in the DFT code, 4 runs (107 to 108 atoms): 254 to 329 s each on 8 vCPUs (AMD EPYC, AMD EPYC 9755)."]}